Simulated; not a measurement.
{"formula": "FrAgO", "space_group": "I4/mmm", "property": "orbital make-up of the electronic states", "method": {"name": "r²SCAN+rVV10, with Löwdin's projections of the states", "program": "our DFT code", "known_error": "In our tests on 61 crystals, our DFT code and VASP agreed within 0.05 eV on a centre and 1 point on a share nine times in ten, but another choice of orbitals often changes a share by 10 to 60% of itself, and typically moves a centre by 0.1 eV, or by 0.3 for an early metal's d and 0.7 for a metal's p."}, "notes": ["Our DFT code projects the states on free atoms' orbitals, made orthogonal by Löwdin's method, and our own script averages over energy, so counts and shares are approximate.", "A shell's centre is the mean energy of the middle 80% of its filled states, over all its element's atoms, and its marks are the means around their 10% and 90% points. Its count includes its share of the bonds, so a formally empty shell has one too.", "What a shell has below the lowest energy that is counted, as in the 2s bands of N, O and F, is left out, so its count can be short.", "Energies are from the valence-band top, and states are counted down to −12 eV. A shell may have gaps between its marks, so its centre is a mean and needn't be a level. Weight in a distant band can pull a mark far out, and the centre too.", "The shares of the highest filled and the lowest empty state are means over any states that are degenerate with them. Those within 0.3 eV can differ, since a flatter band nearby can outweigh that state.", "The values leave out spin–orbit coupling.", "The remaining notes are on the crystal's structure and ground state.", "Nearly all the compounds of Fr from which the hull is built are copies of like elements' compounds, so a missing competing phase is likelier than usual.", "r²SCAN+rVV10 puts Cu's and Ag's filled d levels too high, so such a compound's gap is typically 0.8 to 1.5 eV too narrow, and can close."], "caution": "Some of these results are doubtful; see the notes after them.", "structure": {"cell": {"a": 10.207, "c": 6.289}, "sites": [["Fr", "8i", 0.2996, 0, 0], ["Ag", "8h", 0.3583, 0.3583, 0], ["O", "8j", 0.2162, 0.5, 0]], "relaxed_in": "r²SCAN+rVV10", "starting_structure": "a guess, made by putting other elements into another crystal's structure, with its cell estimated from like compounds, by learned potentials and a fit to DFT's volumes"}, "values": {"filled_shells": {"Ag 4d": {"electrons_per_atom": 9.7, "centre_eV": -3.5, "lower_mark_eV": -4.7, "upper_mark_eV": -1.7}, "O 2p": {"electrons_per_atom": 5.2, "centre_eV": -2.15, "lower_mark_eV": -5.2, "upper_mark_eV": -0.6}}, "shares_within_0.3_eV_of_the_valence_band_top_percent": {"O 2p": 75, "Ag 4d": 21, "the rest": 4}, "shares_within_0.3_eV_of_the_conduction_band_bottom_percent": {"Ag 4d": 12, "O 2p": 10, "the rest": 78}, "shares_of_the_highest_filled_state_percent": {"O 2p": 77, "Ag 4d": 18, "the rest": 5}, "shares_of_the_lowest_empty_state_percent": {"Ag 4d": 13, "O 2p": 6, "the rest": 81}}, "ground_state": {"method": "r²SCAN+rVV10", "program": "our DFT code", "energy_above_hull_meV_per_atom": 0, "magnetic_order": "none"}, "notes_on_the_results": {"notes": ["The rest of the states lies in shells that aren't named, such as most elements' outer s, or in no orbital, as between the atoms. At the conduction-band bottom it is so large that the named shells are a poor description. Most metals' empty p shells aren't projected on, so their neighbours' counts and shares take in part of that weight."]}, "run_times": {"this_property": ["Our DFT code, r²SCAN+rVV10 single point with density of states (12 atoms, 5×5×5 k-mesh, 11×11×11 k-mesh for the density of states): 65 s on 16 vCPUs (Intel Xeon)."]}}